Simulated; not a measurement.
{"series": "Core-level shifts of the host's atoms around a guest on a site of P next to Zn on a site of Ga in zinc-blende GaP", "what_changes": "the guest and the charge, and with them at times the shape or the kind of site", "about": "These values are gathered from the members' own records, and the series may have further members that aren't given here. A pair of members is compared in the methods that have both. The methods disagree on it if two put it in opposite orders, each by more than any stated margin, and it's otherwise too close to tell if one is within that margin. Signs are counted likewise. A percentage is null where the mean size is within the margin. Agreement between methods doesn't show that they're right.", "quantities": [{"quantity": "the Ga 2p shift of the defect's own Ga, or else of the one whose bonds it changes most, or if our count of bonds finds none, of the one within 5.5 Å that has the largest initial-state shift, against its own site in the perfect crystal (or, if it's on none, the mean of the sites), in eV", "methods_and_checks": ["Each is a ΔSCF shift in VASP, with a whole core hole, on r²SCAN's structure in a cell of 216 sites, and is positive for a higher binding energy. A small v is a vacancy. This method missed its lab check: r²SCAN's shifts of hosts' atoms were a mean 56% off those measured for the same bonds at surfaces, at interfaces and in films, mostly too large at charged defects and too small at neutral ones, and its shifts of guests were 89% off. That of Si–H in silicon had the wrong sign, and no metal's line was checked. With one k-point, atoms that should be alike beside a deep defect in silicon can differ in their places and shifts, and the most shifted of them is the one given. This host has shown the same error."], "members": [{"member": "N_P–Zn_Ga(-1)", "note": "The Ga is on or near a site of its own, 2.0 Å from the nearest part of the defect, and has 1 N at 2.01 Å and 3 P at 2.40 to 2.41 Å.", "r²SCAN": -0.12, "HSE06": -0.1, "PBEsol": -0.12}, {"member": "Te_P–Zn_Ga(0)", "note": "The Ga is on or near a site of its own, 2.6 Å from the nearest part of the defect, and has 3 P at 2.34 Å and 1 Te at 2.61 Å.", "r²SCAN": 0.21, "HSE06": 0.22, "PBEsol": 0.19}], "agreement": {"margin": 0.1, "all methods": {"on_each_member's_sign": {"agree": 1, "disagree": 0, "too_close_to_tell": 1}, "on_each_pair's_order": {"agree": 1, "disagree": 0}}, "HSE06 against r²SCAN": {"on_each_member's_sign": {"agree": 1, "disagree": 0, "too_close_to_tell": 1}, "on_each_pair's_order": {"agree": 1, "disagree": 0}, "mean_difference": 0.015, "mean_absolute_difference_as_percent_of_the_mean_size": 9.1, "mean_absolute_difference_in_changes_between_members_as_percent_of_their_mean_size": 3.0}, "PBEsol against r²SCAN": {"on_each_member's_sign": {"agree": 2, "disagree": 0}, "on_each_pair's_order": {"agree": 1, "disagree": 0}, "mean_difference": -0.01, "mean_absolute_difference_as_percent_of_the_mean_size": 6.1, "mean_absolute_difference_in_changes_between_members_as_percent_of_their_mean_size": 6.1}}}, {"quantity": "the P 2p shift of any P that is bonded to H, or else of the defect's own P, or else of the one whose bonds it changes most, or if our count of bonds finds none, of the one within 5.5 Å that has the largest initial-state shift, against its own site in the perfect crystal (or, if it's on none, the mean of the sites), in eV", "methods_and_checks": ["Each is a ΔSCF shift in VASP, with a whole core hole, on r²SCAN's structure in a cell of 216 sites, and is positive for a higher binding energy. A small v is a vacancy. This method missed its lab check: r²SCAN's shifts of hosts' atoms were a mean 56% off those measured for the same bonds at surfaces, at interfaces and in films, mostly too large at charged defects and too small at neutral ones, and its shifts of guests were 89% off. That of Si–H in silicon had the wrong sign, and no metal's line was checked. In our tests on a few gas molecules, the frozen core of this PAW file for P made P 2p shifts about 8% larger than all-electron ΔSCF's in PySCF. With one k-point, atoms that should be alike beside a deep defect in silicon can differ in their places and shifts, and the most shifted of them is the one given. This host has shown the same error."], "members": [{"member": "O_P–Zn_Ga(0)", "note": "The P is on or near a site of its own, 2.3 Å from the nearest part of the defect, and has 1 Zn at 2.29 Å and 3 Ga at 2.34 to 2.36 Å.", "r²SCAN": -0.24, "HSE06": -0.26, "PBEsol": -0.22}, {"member": "S_P–Zn_Ga(0)", "note": "The P is on or near a site of its own, 2.3 Å from the nearest part of the defect, and has 1 Zn at 2.33 Å and 3 Ga at 2.33 to 2.35 Å.", "r²SCAN": -0.3, "HSE06": -0.32, "PBEsol": -0.27}], "agreement": {"margin": 0.1, "all methods": {"on_each_member's_sign": {"agree": 2, "disagree": 0}, "on_each_pair's_order": {"agree": 0, "disagree": 0, "too_close_to_tell": 1}}, "HSE06 against r²SCAN": {"on_each_member's_sign": {"agree": 2, "disagree": 0}, "on_each_pair's_order": {"agree": 0, "disagree": 0, "too_close_to_tell": 1}, "mean_difference": -0.02, "mean_absolute_difference_as_percent_of_the_mean_size": 7.4, "mean_absolute_difference_in_changes_between_members_as_percent_of_their_mean_size": null}, "PBEsol against r²SCAN": {"on_each_member's_sign": {"agree": 2, "disagree": 0}, "on_each_pair's_order": {"agree": 0, "disagree": 0, "too_close_to_tell": 1}, "mean_difference": 0.025, "mean_absolute_difference_as_percent_of_the_mean_size": 9.3, "mean_absolute_difference_in_changes_between_members_as_percent_of_their_mean_size": null}}}]}